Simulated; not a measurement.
{"property": "local vibrational modes of a defect", "host": "cuprite Cu₂O", "formula": "Cu2O", "defect": "N on a site of O paired with a vacancy of O", "symbol": "N_O–v_O", "charge": "0", "space_group_of_the_host": "Pn-3m", "series": ["Local modes of N on a site of O paired with another defect, in cuprite Cu₂O", "Local modes of N_O–v_O in cuprite Cu₂O, by charge", "Local modes of N_O–v_O(0) across hosts"], "method": "Every value is calculated by DFT, and not measured, in the plane-wave PAW program VASP 6.6.1, and is in the meta-GGA r²SCAN unless it's under another method's name. The cell has 72 sites, on the lattice of r²SCAN in our DFT code, with one mean-value k-point, a cutoff of 500 eV and the PAW files Cu_GW, N_GW_new and O_GW_new. Each run began with a rough one in PBEsol. The form and spin that it starts from were the lowest at this charge in HSE06, in a search of many sites, shapes and spins in our DFT code, on an earlier build, in which this charge is stable for some Fermi levels. That leaves out states whose carrier spreads into the host's bands. Such a search misses a lower form in about 4% of cases. r²SCAN relaxed that start, and moved the light atom (N#1) by ±0.02 Å along three axes. The other force constants began as the perfect supercell's in r²SCAN, with guessed springs for new bonds. Those that a local mode needs were then calculated, by further moves along it, until at least 95% of it lay along calculated moves. That analysis is by our own code. To compare methods, the screened hybrid HSE06 and the GGAs PBEsol and RPBE were each set to relax the defect in that cell, and to move it there along the highest of those modes, up to three (only the highest of a degenerate set), allowing for a small change in their shape. All keep that one lattice. Each method's own would change its values. There is no dispersion term, spin–orbit coupling, temperature or zero-point expansion of the lattice.", "lab_check": "For modes of heavier atoms, r²SCAN passed a check against 45 measured lines in semiconductors, with none in an oxide. It found no mode for one. Its harmonic values of the rest were 2.0% off on average and 9% at worst, and its changes between defects in one host were 8% off, with the right sign in 269 of the 270 that were over 3%. HSE06 was about 2% off, and PBEsol and RPBE 3 to 4% too low. Over both H and heavier atoms, 45 isotope shifts were 4.6% off. Most of the measured lines were read in abstracts, reviews and tables, and no mode in a gap of the host's bands was among them.", "known_error": "In 95 defects in oxides, nitrides and other crystals with wide gaps, a cell of about twice this size changed local modes by 0.5% on average and 2.6% at most, but for one that relaxed otherwise. A 2×2×2 k-mesh changed those of about 120 defects by 0.2% on average and 3% at most. Harder PAW files at 950 eV changed 115 defects' modes by 0.5% on average and 7% at most. Moving every atom changed three defects' by at most 0.2%. A mode near a band's edge can count as local in one cell and not in another, and one can be missed if it's weakly localised, above all in a gap, or if it lies mostly on a displaced neighbour. Under 1,000 cm⁻¹ HSE06's values, which come from its forces, are now and then rough. ", "definitions": "A local mode here lies outside the perfect crystal's phonon bands (over 1% above their top, or in a gap and 2.5% clear of them), and has at least 30% of its kinetic energy on the light atoms and their neighbours. The defect's other atoms may have modes of their own, which are given apart, and only where they were calculated and lie over 2% above the bands. The point group is that of the atoms within about 3 Å of the defect, to 0.05 Å. Modes that it makes degenerate are given as one, at their mean, since the cell's shape and its k-points can split them, and can lower the point group too. Wavenumbers are harmonic unless they're called anharmonic, and are for each element's commonest isotope. Whether a mode shows in infrared absorption or Raman scattering isn't calculated. A light atom's force constants and own wavenumbers are with every other atom held, along its three principal axes, and aren't lines of a spectrum. Its quartiles are those of the wavenumbers among which its kinetic energy along that axis is shared once all atoms move. Inside the host's bands these are rough, since they rest mostly on the perfect crystal's force constants, and are no sharp lines. A small v is a vacancy.", "notes": ["In r²SCAN an empty level lies only 0.14 eV above a filled one of the same spin, which can soften its modes too much."], "structure_in_r²SCAN": {"shape": "One N lies on a 4-fold site of O, with 4 Cu at 1.80 to 1.81 Å. A 4-fold site of O is empty, 4.14 Å from the N. Of the host's other atoms, these have drawn together: Cu–Cu from 3.00 to 2.46 Å, Cu–Cu from 3.00 to 2.46 Å, Cu–Cu from 3.00 to 2.43 Å, Cu–Cu from 3.00 to 2.44 Å and Cu–Cu from 3.00 to 2.45 Å, and 1 more pairs.", "point_group": "Cs, but within 0.15 Å of C2v", "atoms_Å": {"N#1": "0.000 0.000 0.000", "Cu#2": "-1.033 1.026 1.060", "Cu#3": "1.058 1.022 -1.039", "Cu#4": "1.038 -1.033 1.061", "Cu#5": "-1.019 -1.093 -1.020"}, "largest_force_left_eV/Å": 0.005}, "electrons_in_r²SCAN": {"net_spin_μB": 1, "moments_in_the_atoms'_spheres_μB": {"N#1": 0.07, "Cu#2": 0.05, "Cu#3": 0.06, "Cu#4": 0.08, "Cu#5": 0.09}, "least_gap_within_one_spin_at_the_k_point_eV": 0.14, "energies_of_other_net_spins_above_it_unrelaxed_eV": {"3 μB": 1.23}}, "top_of_the_host's_phonon_bands_in_r²SCAN": "648 cm⁻¹, from the force constants of a perfect cell of 120 sites. Those lack the long-range field of the longest longitudinal optical waves, which may lie higher, or in a gap. Without that field a gap among the optical bands can also close, and a mode in it then isn't listed.", "local_modes": [{"r²SCAN_wavenumber_cm⁻¹": 712, "degeneracy": 1, "lies": "10% above the host's phonon bands", "shares_of_its_kinetic_energy": {"N#1": 0.79, "Cu#3": 0.09, "Cu#2": 0.07}, "moves_for_a_longest_of_1": {"N#1": "-0.64 -0.06 0.76", "Cu#2": "0.09 -0.08 -0.09", "Cu#3": "0.10 0.09 -0.09"}, "changes_of_bonds_with_those_moves": {"N#1–Cu#3": 1.01, "N#1–Cu#2": -0.93, "N#1–Cu#4": -0.14}, "direction_of_N#1's_move": "6° from a ⟨110⟩ direction", "isotopes_in_r²SCAN": [{"change": "¹⁵N in place of ¹⁴N at N#1", "wavenumber_cm⁻¹": 693, "shift_cm⁻¹": -18.6}], "by_method_cm⁻¹": {"r²SCAN": 712, "HSE06": 720, "PBEsol": 695, "RPBE": 728}, "methods'_range_as_%_of_their_mean": 4.7}, {"r²SCAN_wavenumber_cm⁻¹": 696, "degeneracy": 1, "lies": "7% above the host's phonon bands", "shares_of_its_kinetic_energy": {"N#1": 0.77, "Cu#5": 0.06, "Cu#2": 0.05, "Cu#3": 0.04, "Cu#4": 0.03}, "moves_for_a_longest_of_1": {"N#1": "0.06 0.99 0.14", "Cu#2": "0.07 -0.07 -0.07", "Cu#3": "-0.06 -0.06 0.06", "Cu#4": "0.05 -0.05 0.05", "Cu#5": "-0.07 -0.08 -0.07"}, "changes_of_bonds_with_those_moves": {"N#1–Cu#3": -0.63, "N#1–Cu#2": -0.73, "N#1–Cu#4": 0.53, "N#1–Cu#5": 0.84}, "direction_of_N#1's_move": "9° from a ⟨100⟩ direction", "isotopes_in_r²SCAN": [{"change": "¹⁵N in place of ¹⁴N at N#1", "wavenumber_cm⁻¹": 678, "shift_cm⁻¹": -17.7}], "by_method_cm⁻¹": {"r²SCAN": 696, "HSE06": 701, "PBEsol": 689, "RPBE": 700}, "methods'_range_as_%_of_their_mean": 1.7}, {"r²SCAN_wavenumber_cm⁻¹": 681, "degeneracy": 1, "lies": "5% above the host's phonon bands, but so near them that the longest longitudinal optical waves, which the cell lacks, may reach it", "shares_of_its_kinetic_energy": {"N#1": 0.74, "Cu#4": 0.11, "Cu#5": 0.06}, "moves_for_a_longest_of_1": {"N#1": "-0.77 0.12 -0.63", "Cu#4": "0.11 -0.10 0.11", "Cu#5": "0.08 0.08 0.08"}, "changes_of_bonds_with_those_moves": {"N#1–Cu#2": -0.17, "N#1–Cu#4": 1.06, "N#1–Cu#5": -0.85}, "direction_of_N#1's_move": "9° from a ⟨110⟩ direction", "isotopes_in_r²SCAN": [{"change": "¹⁵N in place of ¹⁴N at N#1", "wavenumber_cm⁻¹": 665, "shift_cm⁻¹": -16.2}], "by_method_cm⁻¹": {"r²SCAN": 681, "HSE06": 669, "PBEsol": 674, "RPBE": 666}, "methods'_range_as_%_of_their_mean": 2.3}], "light_atoms_in_r²SCAN": [{"atom": "N#1", "neighbours_Å": {"Cu#3": 1.801, "Cu#2": 1.801, "Cu#4": 1.809, "Cu#5": 1.81}, "principal_axes": [{"axis": "0.66 0.06 -0.75", "force_constant_eV/Å²": 22.2, "own_wavenumber_cm⁻¹": 657, "quartiles_cm⁻¹": [710, 710, 710]}, {"axis": "-0.10 -0.98 -0.17", "force_constant_eV/Å²": 21.0, "own_wavenumber_cm⁻¹": 638, "quartiles_cm⁻¹": [700, 700, 700]}, {"axis": "0.75 -0.19 0.64", "force_constant_eV/Å²": 20.0, "own_wavenumber_cm⁻¹": 624, "quartiles_cm⁻¹": [640, 680, 680]}]}], "bonds_by_method_Å": {"mean from N#1 to Cu#3, Cu#2, Cu#4 and Cu#5": {"r²SCAN": 1.805, "HSE06": 1.806, "PBEsol": 1.804, "RPBE": 1.804}}, "host_crystal": {"primitive_cell_Å": ["4.2470 0.0000 0.0000", "0.0000 4.2470 0.0000", "0.0000 0.0000 4.2470"], "supercell_matrices": {"72 sites": [[2, -1, -1], [-2, -1, -1], [1, 1, -2]]}}, "run_times": ["r²SCAN relaxation, force constants and local modes, in VASP, in the small cell (71 atoms): 4,769 s on 16 vCPUs (Intel Xeon).", "HSE06 relaxation and displacements, in VASP, in the small cell (71 atoms): 10,837 s on 32 vCPUs (Intel Xeon).", "PBEsol relaxation and displacements, in VASP, in the small cell (71 atoms): 1,868 s on 16 vCPUs (Intel Xeon).", "RPBE relaxation and displacements, in VASP, in the small cell (71 atoms): 1,926 s on 16 vCPUs (Intel Xeon).", "r²SCAN single point at another spin, in VASP, in the small cell (71 atoms): 434 s on 16 vCPUs (AMD EPYC)."]}